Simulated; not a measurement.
{"series": "Adsorption of SiCl4 on hexagonal La₂O₃(0001)", "what_changes": "how the surface is ended", "about": "These values are gathered from the members' own records, and the series may have further members that aren't given here. A pair of members is compared in the methods that have both. The methods disagree on it if two put it in opposite orders, each by more than any stated margin, and it's otherwise too close to tell if one is within that margin. Signs are counted likewise. A percentage is null where the mean size is within the margin. Agreement between methods doesn't show that they're right.", "quantities": [{"quantity": "adsorption energy, in eV", "methods_and_checks": ["Plane-wave PAW DFT, with one adsorbate in a periodic slab's cell. A learned potential proposed the poses, r²SCAN+rVV10 relaxed the best, and the other functionals took its lowest structure, which they relaxed again on metals and left as it was elsewhere, so another form may be lower in them. Each value is for the lowest structure found in which the adsorbate stays whole, counted from the clean slab and the free adsorbate, and is negative for binding. A member that reacted in every start, or in effect in its lowest structure, is missing. Reactions weren't searched for and no barrier was calculated, so a member with no remark on a lower product may be only metastable too. Members can also differ in their cell, as each one's coverage shows, and unlike surfaces in their slab's thickness and in how fully they're ended."], "members": [{"member": "bare hexagonal La₂O₃(0001)", "note": "0.8 per nm²; Si bonded to the surface's O at 1.68 Å; the search also met a lower product of a reaction, at -2.82 eV in r²SCAN+rVV10; its class is unchecked against measurements", "r²SCAN+rVV10": -1.75, "rev-vdW-DF2": -1.45, "RPBE-D3": -1.15, "HSE06-D3": -2.22, "ωB97M-V": -1.76}, {"member": "fluorinated hexagonal La₂O₃(0001), with 15.0 F per nm²", "note": "0.8 per nm²; Cl bonded to the surface's La at 3.33 Å; counted from a metastable form of the clean slab; its class is unchecked against measurements", "r²SCAN+rVV10": -0.61, "rev-vdW-DF2": -0.46, "RPBE-D3": -0.38, "HSE06-D3": -0.75, "ωB97M-V": -0.64}, {"member": "hydroxylated hexagonal La₂O₃(0001), with 10.0 OH per nm²", "note": "0.8 per nm²; Si bonded to the surface's O at 1.60 Å, hydrogen-bonded, with 1 O–H bond of the slab opened; counted from a metastable form of the clean slab; the search also met a lower product of a reaction, at -3.16 eV in r²SCAN+rVV10; its class is unchecked against measurements", "r²SCAN+rVV10": -2.57, "rev-vdW-DF2": -2.28, "RPBE-D3": -2.1, "HSE06-D3": -2.87, "ωB97M-V": -2.56}], "agreement": {"margin": 0.05, "all methods": {"on_each_member's_sign": {"agree": 3, "disagree": 0}, "on_each_pair's_order": {"agree": 3, "disagree": 0}}, "rev-vdW-DF2 against r²SCAN+rVV10": {"on_each_member's_sign": {"agree": 3, "disagree": 0}, "on_each_pair's_order": {"agree": 3, "disagree": 0}, "mean_difference": 0.247, "mean_absolute_difference_as_percent_of_the_mean_size": 15.0, "mean_absolute_difference_in_changes_between_members_as_percent_of_their_mean_size": 7.7}, "RPBE-D3 against r²SCAN+rVV10": {"on_each_member's_sign": {"agree": 3, "disagree": 0}, "on_each_pair's_order": {"agree": 3, "disagree": 0}, "mean_difference": 0.433, "mean_absolute_difference_as_percent_of_the_mean_size": 26.4, "mean_absolute_difference_in_changes_between_members_as_percent_of_their_mean_size": 18.9}, "HSE06-D3 against r²SCAN+rVV10": {"on_each_member's_sign": {"agree": 3, "disagree": 0}, "on_each_pair's_order": {"agree": 3, "disagree": 0}, "mean_difference": -0.303, "mean_absolute_difference_as_percent_of_the_mean_size": 18.5, "mean_absolute_difference_in_changes_between_members_as_percent_of_their_mean_size": 16.8}, "ωB97M-V against r²SCAN+rVV10": {"on_each_member's_sign": {"agree": 3, "disagree": 0}, "on_each_pair's_order": {"agree": 3, "disagree": 0}, "mean_difference": -0.01, "mean_absolute_difference_as_percent_of_the_mean_size": 1.0, "mean_absolute_difference_in_changes_between_members_as_percent_of_their_mean_size": 2.0}}}]}